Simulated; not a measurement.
{"property": "nucleation of a metal on a surface: a small cluster, flat against heaped", "metal": "Ru", "atoms": 3, "substrate": "θ-TaN(0001), with a full layer of NH in the places of the next N", "series": ["Ru clusters on θ-TaN(0001), with a full layer of NH in the places of the next N, by the number of atoms", "Clusters of 3 atoms on θ-TaN(0001), with a full layer of NH in the places of the next N, by the metal", "Clusters of 3 Ru atoms, by the substrate"], "slab": "The slab was cut from the bulk crystal, with 7 atomic layers, and Ta outermost on both sides before its top was covered. The lowest 3 are held at the bulk's places. Its cell has 108 atoms. θ-TaN has the structure of WC, and isn't the usual hexagonal phase, ε. Barrier films are mostly cubic or amorphous. The full, ordered layer is an idealised ending.", "method": "Plane-wave PAW DFT, with a dipole correction, a 3×3 k-mesh and 0.15 eV of Gaussian smearing, from which the energies are extrapolated to none. PBEsol (cutoff 510 eV) chose the structures. r²SCAN+rVV10 (510 eV) and RPBE (510 eV) relaxed those again wherever they give a value, with no wider search. All are on r²SCAN+rVV10's lattice. In the DFT code each final energy had a search for lower electronic states with collinear spins, which doesn't try every magnetic order. There is no spin–orbit, zero-point or thermal term, and no vibrations were calculated. The free atom is in each method's lowest state, which needn't be the real atom's.", "search": "The learned potentials PET-MAD-S v1.6.0 and PET-OMat-S v1.0.0 (with D3) and a third one relaxed 454 random, grown and altered starts, some of them as deep as the lone adatom, and any that split or came within 4.3 Å of its periodic image was dropped. PBEsol at 450 eV on a 2×2 k-mesh shifted off Γ began to relax 27 of their low structures, and went on with 10, of which 6 had the full settings. A potential also chose some of the relaxations' steps, but every structure here ends on DFT's own forces (at most 0.06 eV/Å, or 0.08 in the other relaxed methods).", "definitions": "A cluster is heaped if an atom sits on top of others, or stands over 1.2 Å above one and clearly further from the slab, so an upright one counts. Any other is called flat, and can be tilted, puckered or even three-dimensional. Either may be a saddle. One under which a bond of the slab has parted counts apart, as reacted. Reactions, alloying and defects weren't searched for. But for their difference, the energies are of the lower of flat and heaped, and a positive binding is a gain.", "known_errors": "This method missed our own marks against measurements. In r²SCAN+rVV10, dimers' binding on metals had a median error of 47% (0.09 eV; always guessing the measured median gives 34%), too strong in 6 of 14, with the right sign in 10 of 11 changes over 0.1 eV. Lone atoms' binding, nearly all on metals, had a median error of 26% (0.53 eV; always guessing the measured median gives 15%), too strong in 21 of 26, with the right sign in 48 of 62 changes over 0.1 eV. Whether the flat cluster of six is the lower gave the observed wetting in 50 of 59 pairs, and wrongly said 'wets' in 9 and 'does not wet' in 0, while guessing that metals alone are wetted gets 50. No nitride, silica or passivated face was among these. A search of twice the effort from another seed, on 25 random pairs of this sort, ended over 0.1 eV lower for 8 of 129 structures and as much higher for 1 (by at most 1.2 eV, or 11% of that one's binding against free atoms). It found 6 forms that the first hadn't, and missed 3. With a denser mesh (and a metal one layer thicker) or a wider sheet, the binding per atom of 12 clusters of four against free atoms moved by at most 0.09 eV (2%). Heaped less flat moved by at most 0.11 eV (10% of its mean size), but for one case whose new search missed the lowest heap, by 2.0 eV.", "doubts": ["Some of these results are doubtful; see the notes after them."], "energies_eV": {"heaped less flat, for the whole cluster (positive if flat is lower)": {"PBEsol": -2.09, "RPBE": -1.68}, "binding per atom, against lone adatoms": {"PBEsol": 0.78, "RPBE": 0.94}, "binding of the last atom, against a lone adatom": {"PBEsol": 1.99, "RPBE": 1.66}, "energy per atom over the bulk metal": {"PBEsol": 3.32, "RPBE": 3.22}, "binding per atom, against free atoms": {"PBEsol": 4.44, "RPBE": 2.75}}, "agreement_on_the_sign": {"heaped less flat, for the whole cluster (positive if flat is lower)": "all 2 methods agree", "binding per atom, against lone adatoms": "all 2 methods agree"}, "changes_of_form": ["In r²SCAN+rVV10 the heaped cluster reacted with the surface."], "reacted_over_the_lowest_intact_in_PBEsol_eV": -2.97, "structures_in_PBEsol": {"surface_cell_ang": [[10.15, 0.0], [-5.07, 8.79]], "flat": {"shape": "planar", "raised_atoms": 0, "distances_between_neighbours_ang": [2.21, 2.21], "each_atom's_nearest_in_the_slab_ang": ["N 2.02, N 2.06", "H 1.93, N 1.95", "N 2.02, N 2.06"], "heights_over_the_clean_slab's_highest_atom_but_H_ang": [1.57, 1.81, 1.57], "largest_move_of_a_slab_atom_but_H_ang": 0.19, "bader_charge_e": 0.87, "atoms'_Hirshfeld_moments_muB": [-0.5, 0.0, 0.5], "moment_of_the_cell_muB": 0.0, "work_function_eV": 3.78, "binding_within_the_cluster_lifted_off_and_frozen_eV": 7.74, "binding_of_that_frozen_cluster_to_the_slab_eV": 3.5, "distance_to_its_periodic_image_ang": 6.9, "atoms_from_its_middle_ang": ["Ru 0.23 -2.09 -0.08", "Ru -0.46 0.00 0.16", "Ru 0.23 2.09 -0.08"], "nearest_slab_atoms_ang": ["H -2.08 0.01 -0.89", "N -1.27 0.00 -1.62", "N 1.45 -1.44 -1.54", "N 1.46 1.45 -1.54", "N -1.06 -2.85 -1.50", "N -1.06 2.86 -1.50", "H 2.29 1.25 -0.93", "H 2.29 -1.24 -0.93", "H -1.63 3.51 -0.91", "H -1.63 -3.51 -0.91", "H 1.45 -4.38 -0.60", "H 1.44 4.38 -0.60", "Ta 0.62 -2.93 -2.86", "Ta 0.62 2.94 -2.86", "N 1.48 -4.41 -1.62", "N 1.48 4.42 -1.62", "Ta 0.59 0.00 -2.84"]}, "heaped": {"shape": "planar", "raised_atoms": 1, "distances_between_neighbours_ang": [2.29, 2.29, 2.46], "each_atom's_nearest_in_the_slab_ang": ["N 2.02, N 2.05, N 2.11, H 2.24", "N 2.02, N 2.05, N 2.11, H 2.24", "H 2.79, H 2.79, N 3.19"], "heights_over_the_clean_slab's_highest_atom_but_H_ang": [1.0, 1.0, 2.79], "largest_move_of_a_slab_atom_but_H_ang": 0.84, "bader_charge_e": 0.56, "atoms'_Hirshfeld_moments_muB": [0.1, 0.1, 0.7], "moment_of_the_cell_muB": 0.9, "work_function_eV": 3.37, "binding_within_the_cluster_lifted_off_and_frozen_eV": 8.9, "binding_of_that_frozen_cluster_to_the_slab_eV": 4.43, "distance_to_its_periodic_image_ang": 8.1, "atoms_from_its_middle_ang": ["Ru -0.24 -1.23 -0.60", "Ru -0.24 1.23 -0.60", "Ru 0.48 0.00 1.19"], "nearest_slab_atoms_ang": ["N -1.77 0.00 -1.07", "N 1.55 1.55 -1.54", "N 1.55 -1.56 -1.54", "N -1.12 2.94 -1.47", "N -1.12 -2.94 -1.47", "H 1.98 -1.54 -0.58", "H 1.98 1.54 -0.58", "H -1.37 -3.46 -0.62", "H -1.37 3.46 -0.62", "H -2.57 0.00 -0.43", "Ta 0.68 0.00 -2.79", "Ta -2.02 1.46 -2.77", "Ta -2.02 -1.46 -2.77", "Ta 0.57 2.93 -2.79", "Ta 0.57 -2.93 -2.79"]}, "reacted": {"shape": "planar", "distances_between_neighbours_ang": [2.47, 2.56, 2.65], "each_atom's_nearest_in_the_slab_ang": ["N 1.97, N 2.05, N 2.13", "N 1.93, N 2.12, N 2.16", "H 1.61, N 1.97, N 1.99, N 2.18"], "heights_over_the_clean_slab's_highest_atom_but_H_ang": [0.93, 0.92, 1.14], "slab_bonds_parted": {"H–N": 1, "N–Ta": 3}, "largest_move_of_a_slab_atom_but_H_ang": 2.29, "bader_charge_e": 1.16, "atoms'_Hirshfeld_moments_muB": [0.0, 0.0, 0.0], "moment_of_the_cell_muB": 0.0, "work_function_eV": 3.13, "distance_to_its_periodic_image_ang": 7.9, "atoms_from_its_middle_ang": ["Ru 0.62 -1.28 -0.07", "Ru -1.48 0.02 -0.08", "Ru 0.85 1.26 0.14"], "nearest_slab_atoms_ang": ["H 1.98 0.88 1.22", "N -0.12 -0.05 1.29", "N 2.44 1.43 -1.03", "N 2.45 -1.59 -0.94", "N -2.80 1.44 -0.92", "N -0.17 -3.06 -0.90", "N -2.74 -1.53 -0.90", "N -0.17 2.86 -0.91", "H 2.92 -1.64 -0.02", "H -3.05 1.78 0.02", "H -0.39 3.34 -0.03", "H -0.37 -3.53 -0.01", "H -3.02 -1.90 0.02", "Ta -1.04 1.42 -2.21", "Ta 1.52 -0.04 -2.22", "Ta -1.05 -1.59 -2.18", "H -0.14 -0.19 2.31", "Ta 1.52 -3.02 -2.21", "Ta 1.49 2.84 -2.21", "Ta -3.56 -0.08 -2.20", "H 2.35 4.24 0.02"]}}, "lone_adatom": {"binding_against_the_free_atom_eV": {"PBEsol": 3.67, "r²SCAN+rVV10": 2.52, "RPBE": 1.81}, "in_PBEsol": {"each_atom's_nearest_in_the_slab_ang": ["N 1.92, N 1.92, N 1.92"], "heights_over_the_clean_slab's_highest_atom_but_H_ang": [0.68], "largest_move_of_a_slab_atom_but_H_ang": 0.3, "bader_charge_e": 0.35, "atoms'_Hirshfeld_moments_muB": [0.0], "moment_of_the_cell_muB": 0.0, "work_function_eV": 2.66}}, "free_atom's_unpaired_electrons": {"PBEsol": 4.0, "r²SCAN+rVV10": 4.0, "RPBE": 4.0}, "bulk_metal_cohesive_energy_eV": {"PBEsol": 7.77, "r²SCAN+rVV10": 6.67, "RPBE": 5.98}, "clean_slab_in_PBEsol": {"work_function_eV": 2.85}, "other_runs": "Those of the lone adatom, the clean slab and the other references are in this pair's record of two atoms, and each smaller cluster's in its own.", "notes_on_the_results": {"doubts": ["The lone adatom is only metastable. A separate search found one that stretches or opens a bond of the surface, and is more strongly bound by 0.61 eV in r²SCAN+rVV10 (20% of its binding) and 0.66 eV in RPBE (27% of its binding).", "With 2 and 3 Ru a reacted structure lies lower in PBEsol, so the intact ones that the energies use are only metastable.", "The program questioned the state or energy of the flat cluster of 2 in r²SCAN+rVV10 (lower_energy_magnetic_state) and the clean slab in r²SCAN+rVV10 (lower_energy_magnetic_state).", "The clean slab is magnetic in r²SCAN+rVV10, which may be an artefact, and the energies there include whatever of that magnetism the metal quenches."]}, "run_times": ["relaxations with a learned potential, and not DFT, 4 runs (111 atoms): 1 to 20 s each on one shared H100.", "search for a cluster's structures on the learned potential PET-MAD-S v1.6.0 (111 atoms): 847 s on 8 vCPUs (Intel Xeon).", "search for a cluster's structures on the learned potential PET-OMat-S v1.0.0 (111 atoms): 868 s on 8 vCPUs (AMD EPYC).", "PBEsol points of a first look at a cluster, in the DFT code, 8 runs (111 atoms): 186 to 712 s each on 16 vCPUs (Intel Xeon).", "PBEsol points of a first look at a cluster (first steps chosen on PET-MAD-S v1.6.0, corrected to them), in the DFT code, 7 runs (111 atoms): 118 to 279 s each on 16 vCPUs (AMD EPYC, Intel Xeon).", "PBEsol points of a first look at a cluster (first steps chosen on PET-OMat-S v1.0.0, corrected to them), in the DFT code, 8 runs (111 atoms): 207 to 602 s each on 16 vCPUs (Intel Xeon).", "PBEsol points that relax a cluster (first steps chosen on PET-OMat-S v1.0.0, corrected to them), in the DFT code, 2 runs (111 atoms): 173 to 529 s each on 16 vCPUs (AMD EPYC, Intel Xeon).", "PBEsol points that relax a cluster, in the DFT code (111 atoms): 519 s on 16 vCPUs (Intel Xeon).", "PBEsol points that relax a cluster, with the search for lower states (first steps chosen on PET-OMat-S v1.0.0, corrected to them), in the DFT code, 2 runs (111 atoms): 901 to 1,608 s each on 32 vCPUs (AMD EPYC, Intel Xeon).", "PBEsol points that relax a cluster, with the search for lower states, in the DFT code, 2 runs (111 atoms): 495 to 1,051 s each on 32 vCPUs (AMD EPYC).", "search for a cluster's structures at the lone adatom's depth, on the learned potential PET-MAD-S v1.6.0, 3 runs (111 atoms): 97 to 186 s each on 16 vCPUs (AMD EPYC, Intel Xeon).", "search for a cluster's structures at the lone adatom's depth, on the learned potential PET-OMat-S v1.0.0, 3 runs (111 atoms): 92 to 148 s each on 16 vCPUs (AMD EPYC, Intel Xeon).", "PBEsol points that relax a cluster, with the search for lower states (first steps chosen on PET-MAD-S v1.6.0, corrected to them), in the DFT code (111 atoms): 543 s on 32 vCPUs (Intel Xeon).", "PBEsol points of a first look at a cluster (first steps chosen on PET-MAD-S v1.6.0, corrected to them), in the DFT code, 2 runs (111 atoms): 24 to 25 s each on one H100.", "PBEsol points of a first look at a cluster (first steps chosen on PET-OMat-S v1.0.0, corrected to them), in the DFT code, 2 runs (111 atoms): 36 to 51 s each on one H100.", "PBEsol points that relax a cluster (first steps chosen on PET-MAD-S v1.6.0, corrected to them), in the DFT code (111 atoms): 61 s on one H100.", "PBEsol points that relax a cluster, with the search for lower states (first steps chosen on PET-MAD-S v1.6.0, corrected to them), in the DFT code (111 atoms): 51 s on one H100.", "r²SCAN+rVV10 points that relax a cluster, with the search for lower states (first steps chosen on PET-OMat-S v1.0.0, corrected to them), in the DFT code (111 atoms): 4,134 s on 32 vCPUs (Intel Xeon).", "RPBE points that relax a cluster, with the search for lower states (first steps chosen on PET-OMat-S v1.0.0, corrected to them), in the DFT code (111 atoms): 670 s on 32 vCPUs (AMD EPYC).", "PBEsol single points of a cluster lifted off its slab, with the search for lower states, in the DFT code, 2 runs (3 atoms): 44 to 121 s each on 8 vCPUs (AMD EPYC, Intel Xeon).", "r²SCAN+rVV10 points that relax a cluster, with the search for lower states, in the DFT code (111 atoms): 3,749 s on 32 vCPUs (AMD EPYC).", "RPBE points that relax a cluster, with the search for lower states, in the DFT code (111 atoms): 686 s on 32 vCPUs (Intel Xeon)."]}